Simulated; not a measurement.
{"film": "amorphous In–Ga oxide (In:Ga = 1:1)", "defect": "one added F", "series": "Added F atoms in amorphous In–Ga oxide (In:Ga = 1:1), from site to site", "method": "Plane-wave PAW DFT in our DFT code, at the one k-point (¼, ¼, ¼) and at the film's own fixed lattice. r²SCAN found the structures, with the middle of a smooth cutoff at 330 eV in the searches and then at 540 eV. HSE06, DD-PBE0 and HISS are single points at those structures, at 510 eV. DD-PBE0 has 1/ε∞ = 0.275 of exact exchange, by the film's calculated ε∞, and HISS is a double range-separated hybrid. An even number of electrons was relaxed without spin, and then tested for a lower magnetic state in r²SCAN, but not in the hybrids. \"HSE06, relaxed\" is no single point, but has each structure converged again in HSE06. At each charge DFT relaxed starting structures about the site. Where a first round of those gave a form of the wanted sort, with an even number of electrons, a learned potential proposed more. The lowest form of that sort was taken, which needn't be the lowest in the cell. Where hops were searched, it then settled, step by step, into any lower minimum that it reaches with its charge kept, either over less than 0.2 eV or, if that minimum is no hop away, by a way no higher than its lowest hop. The film wasn't annealed about it. Only the ion F⁻ was searched, between the film's atoms or in the place of an O that it pushes out. The first starts lay within about 3.5 Å of the chosen O, and were followed wherever they relaxed to. A hop moves the defect by over 1.5 Å, or changes which anions are bonded to each other. It keeps its charge all the way, and in r²SCAN has a barrier back of at least 0.15 eV. Ways on which the charge leaves for a band weren't aimed at, and don't count. A move of under 2.5 Å counts only if the ion both loses a metal and gains one. Changing places with an O was hardly searched. A hop may only cross the void that it's in, and leaving that can take several times as much, so the lowest doesn't show how mobile it is. A hop's barrier is r²SCAN's highest saddle over the start, with no zero-point energy or correction for images. Where it has several, those within 0.1 eV of that one were tested too, and some lower ones, as where its prefactor is large. Its rate adds the waiting time over any of them that lengthens the wait by a quarter or more in some method. An untested one may still be the slowest. A rate is along that one way, and counts no time in any minimum but the start. A hop's end may fall further. A single hop may be undone, so these aren't the activation energies of diffusion. Climbing-image nudged elastic bands (NEBs) ran towards the likeliest neighbouring minima. A saddle was sought at each hump, and any that converged was relaxed down both sides, until saddles, or NEBs with no hump, joined the two ends, or a few rounds had run. The lowest hops found are given, with each sort of end in turn. Rates are from harmonic transition-state theory with quantum modes and no thermal expansion, times Skodje and Truhlar's tunnelling factor for a parabolic barrier. A prefactor is one saddle's rate divided by exp(−barrier/kT), so it includes the zero-point energy, which the barrier leaves out. Every method's rate has r²SCAN's prefactor, in which any other mode within 15 cm⁻¹ of zero counts as 15. The modes are the whole cell's, at the lower cutoff. Structures and charges are r²SCAN's. A way that was still unjoined after a few rounds of NEBs was dropped, unless those put it under every joined hop, in which case more were run. In, Ga and Zn count as bonded to O, F or N within 2.65, 2.35 and 2.5 Å, and to Cl within 0.35 more. Two anions are bonded within 2.1 Å, or 2.3 with Cl. A metal's count of O leaves out an added O₂. Its bond to O is broken or made if it passes that length by 0.15 Å on both sides.", "film's_making": "The film is modelled by 8 cubic, periodic and stoichiometric cells of 180 atoms, with no surface and no hydrogen of their own. A learned potential cooled each from a melt, at 10 K/ps from 1,900 to 700 K, at no pressure. r²SCAN relaxed the cells to zero pressure, though a cube keeps a shear stress of about 1 GPa, and aged them: it put a vacancy (neutral, and +2) or a proton at each O, or a hydride beside each metal atom, relaxed, undid that and relaxed again, and kept any form that was over 0.04 eV lower with no O–O or metal–metal bond. A wider search can still find lower ones. A sputtered or ALD film isn't made so, and its structure may differ.", "known_errors": "At 14 sites of seven such defects in two compositions, r²SCAN's search was repeated with about twice the starts and paths. Two, of F and Cl in an O's place, found lower starts and hadn't ended. Of the others' 14 lowest barriers, eight stayed within 0.05 eV, and six fell, by 3 to 23%, so a lower hop is often missed. Converged again in cells four times as large, in r²SCAN at the lower cutoff, 13 barriers moved by 0.06 eV (root mean square; 4% of their mean), and one of them by about 20%. Another, which moves 26 atoms, didn't converge there. At the same structures, 94 r²SCAN barriers, none of them O₂'s, differed in VASP by 0.05 eV (root mean square; 4% of their mean), and the oxide ion's by 9%. Against the RPA at the same structures, 131 barriers of F, Cl, N₂ and the oxide ion differed by 8% in r²SCAN, 4% in HSE06, 5% in DD-PBE0 and 14% in HISS (root mean squares, over their mean of 1.3 eV). These defects' prefactors weren't tested, and nor was the harmonic approximation.", "lab_check": "We know of no measured barrier or rate that is surely this defect's, so these values are unchecked.", "cell": {"atoms": "In36 Ga36 O108", "side_Å": 13.2, "film's_density_g/cm³": 6.02}, "site": "cell 3, site 149, an O that was chosen at random, apart from its cell's others", "charges": [{"charge": "−1", "start": {"it_is": "a fluoride ion", "its_anions": [{"atom": "F", "its_metals_(and_how_many_O_each_has)": "In at 2.16 Å (5 O), In at 2.18 Å (4 O)", "Bader_charge_e": -0.8}]}, "search": "21 relaxations at neighbouring places, 28 NEBs and 25 saddles, some of which may be the same", "hops": [{"hop": "F moves to another place", "its_move_Å": 4.17, "its_metals": {"kept": "In", "lost": "In", "gained": "Ga"}, "saddles_on_the_way": 1, "film's_change": {"furthest_move": "F by 4.17 Å", "move_over_0.5_Å": "1 F, 7 O, 3 In and 1 Ga", "bonds_broken": "4 In–O and 2 Ga–O", "bonds_made": "6 In–O and 2 Ga–O"}, "saddle": {"its_unstable_mode_moves_most": "F", "its_anions": [{"atom": "F", "its_metals_(and_how_many_O_each_has)": "In at 2.14 Å (5 O)", "Bader_charge_e": -0.79}], "atoms_within_3.5_Å_of_the_moving_F_xyz": "F 0.00 0.00 0.00; In -1.59 -0.67 -1.27; Ga 0.42 2.06 -1.07; O 0.09 0.49 -2.37; O -0.63 2.52 0.36; O -2.23 -1.38 0.60; O 0.61 -0.69 2.66; Ga 2.17 -0.11 1.87; O 2.22 1.63 1.21; Ga -0.55 0.68 3.09; O 2.19 1.89 -1.63; O -0.79 -2.29 -2.31; O -2.14 1.08 2.33; In 2.11 0.08 -2.71", "imaginary_wavenumber_cm⁻¹": 84}, "end": {"it_is": "a fluoride ion", "its_anions": [{"atom": "F", "its_metals_(and_how_many_O_each_has)": "Ga at 2.01 Å (4 O), In at 2.12 Å (5 O)", "Bader_charge_e": -0.79}]}, "end_over_the_start_eV": {"r²SCAN": 0.41, "HSE06": 0.34, "DD-PBE0": 0.32, "HISS": 0.22, "HSE06, relaxed": 0.33}, "barrier_eV": {"r²SCAN": 1.47, "HSE06": 1.4, "DD-PBE0": 1.41, "HISS": 1.44, "HSE06, relaxed": 1.38}, "barrier's_range_across_methods": {"eV": 0.09, "percent_of_their_mean": 6}, "zero-point_change_eV": -0.03, "rates": {"100 °C": {"prefactor_THz": 99.0, "log10_of_the_rate_per_second": {"r²SCAN": -5.9, "HSE06": -4.9, "DD-PBE0": -5.1, "HISS": -5.4, "HSE06, relaxed": -4.7}, "range_in_decades": 1.2}, "250 °C": {"prefactor_THz": 100.0, "log10_of_the_rate_per_second": {"r²SCAN": -0.2, "HSE06": 0.5, "DD-PBE0": 0.4, "HISS": 0.2, "HSE06, relaxed": 0.7}, "range_in_decades": 0.8}, "400 °C": {"prefactor_THz": 100.0, "log10_of_the_rate_per_second": {"r²SCAN": 3.0, "HSE06": 3.5, "DD-PBE0": 3.4, "HISS": 3.2, "HSE06, relaxed": 3.6}, "range_in_decades": 0.7}}}, {"hop": "F moves to another place", "its_move_Å": 4.05, "its_metals": {"kept": "In", "lost": "In", "gained": "Ga2"}, "saddles_on_the_way": 3, "film's_change": {"furthest_move": "F by 4.05 Å", "move_over_0.5_Å": "1 F, 4 O and 1 Ga", "bonds_broken": "1 In–O and 2 Ga–O", "bonds_made": "2 In–O and 1 Ga–O"}, "saddle": {"its_unstable_mode_moves_most": "O", "its_anions": [{"atom": "F", "its_metals_(and_how_many_O_each_has)": "Ga at 2.00 Å (4 O), In at 2.19 Å (5 O), Ga at 2.31 Å (4 O)", "Bader_charge_e": -0.79}], "moving_O's_metals": "Ga at 1.79 Å (4 O), In at 1.99 Å (5 O)", "atoms_within_3.5_Å_of_the_moving_O_xyz": "O 0.00 0.00 0.00; Ga 1.70 -0.30 -0.48; In -1.83 0.05 0.78; F 0.56 -2.65 -0.06; Ga 0.45 2.54 1.10; O -0.98 1.83 1.97; O 2.13 1.71 0.88; O 2.07 1.02 -1.72; In 0.12 1.80 -2.43; O 2.72 -0.96 0.95; In 0.98 -2.07 2.00; O -2.65 -1.44 -0.49; O 0.29 2.99 -0.67; O 2.23 -1.71 -1.65; O 1.42 -0.12 2.94; O -1.30 -0.82 -3.11", "imaginary_wavenumber_cm⁻¹": 129}, "end": {"it_is": "a fluoride ion", "its_anions": [{"atom": "F", "its_metals_(and_how_many_O_each_has)": "Ga at 1.95 Å (4 O), Ga at 2.08 Å (4 O), In at 2.34 Å (6 O)", "Bader_charge_e": -0.8}]}, "end_over_the_start_eV": {"r²SCAN": 1.1, "HSE06": 1.04, "DD-PBE0": 1.02, "HISS": 0.95, "HSE06, relaxed": 1.04}, "barrier_eV": {"r²SCAN": 1.57, "HSE06": 1.51, "DD-PBE0": 1.5, "HISS": 1.44, "HSE06, relaxed": 1.51}, "barrier's_range_across_methods": {"eV": 0.13, "percent_of_their_mean": 9}, "zero-point_change_eV": 0.0, "rates": {"100 °C": {"prefactor_THz": 28.0, "log10_of_the_rate_per_second": {"r²SCAN": -7.8, "HSE06": -6.9, "DD-PBE0": -6.8, "HISS": -6.0, "HSE06, relaxed": -7.0}, "range_in_decades": 1.8}, "250 °C": {"prefactor_THz": 32.0, "log10_of_the_rate_per_second": {"r²SCAN": -1.6, "HSE06": -1.0, "DD-PBE0": -0.9, "HISS": -0.3, "HSE06, relaxed": -1.1}, "range_in_decades": 1.3}, "400 °C": {"prefactor_THz": 34.0, "log10_of_the_rate_per_second": {"r²SCAN": 1.8, "HSE06": 2.2, "DD-PBE0": 2.3, "HISS": 2.8, "HSE06, relaxed": 2.2}, "range_in_decades": 1.0}}}], "barriers_of_the_other_hops_that_were_found,_in_r²SCAN_at_the_lower_cutoff_eV": [2.12]}], "note_on_the_runs": "A run of rough relaxations has up to four, with the time of all and the steps of the longest.", "run_times": ["rough r²SCAN relaxations of a search, in our DFT code, 6 runs (181 atoms): 121 to 1,952 s each on 4 vCPUs (AMD EPYC, Intel Xeon).", "rough r²SCAN bands, with their saddles and descents, in our DFT code, 28 runs (181 atoms): 261 to 8,658 s each on 4 vCPUs (AMD EPYC, Intel Xeon).", "r²SCAN saddle search and single point, in our DFT code, 2 runs (181 atoms): 217 to 543 s each on 8 vCPUs (AMD EPYC, Intel Xeon).", "single points in HSE06, DD-PBE0, HISS, with the search for lower states, in our DFT code, 3 runs (181 atoms): 48 to 61 s each on one H100.", "HSE06 saddle search and single point, in our DFT code, 2 runs (181 atoms): 33 to 40 s each on one H100.", "r²SCAN relaxation and single point, in our DFT code, 2 runs (181 atoms): 273 to 349 s each on 8 vCPUs (AMD EPYC, Intel Xeon).", "single points in HSE06, DD-PBE0, HISS, with the search for lower states, in our DFT code (181 atoms): 838 s on 16 vCPUs (AMD EPYC).", "HSE06 relaxation and single point, in our DFT code (181 atoms): 29 s on one H100.", "the whole cell's rough r²SCAN force constants, by finite differences, in our DFT code, 2 runs (181 atoms): 238 to 256 s each on one H100.", "the whole cell's rough r²SCAN force constants, by finite differences, in our DFT code (181 atoms): 18,753 s on 4 vCPUs (AMD EPYC).", "HSE06 relaxation and single point, in our DFT code (181 atoms): 1,023 s on 16 vCPUs (Intel Xeon)."]}